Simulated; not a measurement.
{"reaction": "WOF4 + CH3OH → WO(CH3O)F3 + HF", "what": "Protolysis in the gas: the CH3O of CH3OH takes the place of F on W, and that leaves with its H.", "about": "One reaction of two uncharged molecules in the gas. The first is a precursor for atomic layer or chemical vapour deposition, a fragment of one or the product of its earlier exchanges, and the other a co-reactant, etchant, by-product or radical that it may meet. Such reactions run where doses overlap, and are only analogues of those on a surface. The reaction was listed by rule, so the same pair may react faster in another way, and its molecules may never have been made. Each is taken as a monomer, though some, such as BH3 and many of Al's, dimerise. Formulas show which atoms are joined, and no multiple bonds.", "method": {"program": "PySCF 2.15.1, in Gaussian basis sets with density fitting. Elements beyond Kr have scalar-relativistic core potentials, and lighter ones no relativity.", "search": "The learned potential OrbMol-v2 searched each molecule's shapes, conformers and spins. It sought the path from random guesses with the bonds half made, and by drawing the free molecules together, and followed each saddle down on both sides. Isomers of one complex are taken to interconvert freely.", "structures": "The lowest few forms of each molecule and the lowest path's saddles were relaxed in ωB97X-D3(BJ), in def2-TZVP with def2-SVP on C and H. So were that path's intermediates, and the reactants' complex and the deepest one where the potential binds them by over 34 kJ/mol, in one whole spin. That functional also gave the harmonic vibrations (by finite differences), the dipoles, the Mayer bond orders and the Hirshfeld charges, whose free atoms are spherical, spin-restricted Hartree–Fock ones.", "energies": "Single points on those structures in def2-TZVPD, with no counterpoise correction. ωB97M-V is the main method, and each molecule has the spin that is lowest in it. Open shells are unrestricted, and so is a singlet saddle, pair's complex or molecule with a partly filled d shell, where ωB97X-D3(BJ) finds that lower. Those states were tested for stability only in that functional, from which the others start. The d⁰ molecules of Cr, Ru and Os were tested too, unless a doubt says otherwise, but are taken as open shells only where all four functionals prefer that by 8 kJ/mol or more, since exact exchange favours it. Other singlet molecules are restricted and untested. r²SCAN has no exact exchange, and usually puts barriers too low. Spin–orbit coupling is left out, but for the levels of free O, OH and halogen atoms, which are from separate first-order PBE0 runs in our DFT code.", "CCSD(T)": "On restricted Hartree–Fock orbitals with a frozen core, in def2-TZVPP, plus MP2's change on going to def2-QZVPP. It isn't extrapolated to a complete basis. Transition metals' outer s and p shells, and the d shells of Ga to Br and In to I, are correlated in these valence bases with no counterpoise correction, which overbinds their saddles and complexes (by up to 26 kJ/mol, or 39%, in a few tests in MP2).", "thermal_terms": "Ideal gases at 1 bar, of rigid rotors with unscaled harmonic vibrations, each in one conformer. The entropy of modes under about 100 cm⁻¹ is damped by Grimme's formula. All the methods share these terms.", "rates": "Transition-state theory from the free reactants over each saddle, with Eckart's tunnelling. That is in series with their meeting, as hard spheres 5 Å across, and with the products' parting, by detailed balance with such a meeting (or for a single product, with its falling apart at kT/h). They're forward rates, in the limit of high pressure, with any complex in a steady state. An error of 10 kJ/mol changes one eightfold at 300 °C. The shared entropies' error can be tenfold too, and isn't in the spread."}, "known_errors": ["Against measurements on small molecules, ωB97M-V missed three of our five marks. Its reaction enthalpies are off by 7 kJ/mol on average (8%) in 27 cases with no transition metal, which passed, and by 20 (24%) in 14 with one, which missed. Its 16 rates of abstraction are off threefold on average, which passed. Its 12 other rates are off twentyfold, and their changes between like cases by 106%, which missed. The worst are its only two of transition metals: Ti(NMe2)4 with NH3 is ten million times too slow, for no known reason, and Fe(CO)4 with H2, which changes spin, 20,000 times too fast. Its 20 activation energies are off by 7 kJ/mol (42%), which missed. In that order CCSD(T), which lacks that Ti case, is off by 6%, 16%, elevenfold, eightfold and 21%. Four more cases have no calculated rate. Nearly all the rates are of silanes and germanes, and none is of Mo, W, Ru, Rh or Ir, nor of an exchange between centres, a silylation, an addition to an oxo or a transfer of O.", "In 47 random cases with a rate, most of them small, a separate search from other random starts gave one over ten times higher in 1 (2%), by 300,000 times, and over ten times lower in 2.", "DFT refines only the potential's lowest saddle for a stage, unless that fails. "], "molecules": {"WOF4": {"spin": "singlet", "reacting_bonds": ["W–F 1.85 Å, order 1.02"], "charges_e": ["W +1.01"], "dipole_D": 0.39, "symmetry_number": 4}, "CH3OH": {"spin": "singlet", "reacting_bonds": ["H–O 0.96 Å, order 0.98"], "dipole_D": 1.78, "symmetry_number": 1}, "WO(CH3O)F3": {"spin": "singlet", "reacting_bonds": ["W–O 1.84 Å, order 1.18"], "charges_e": ["W +0.95"], "dipole_D": 4.03, "symmetry_number": 1}, "HF": {"spin": "singlet", "reacting_bonds": ["H–F 0.93 Å, order 0.97"], "dipole_D": 1.9, "symmetry_number": 1}}, "reaction_enthalpy_at_298_K_kJ_mol": {"ωB97M-V": 4.5, "PW6B95-D3(BJ)": -1.1, "PBE0-D3(BJ)": -0.7, "r²SCAN-D4": 4.1, "CCSD(T)": -3.1, "range": "7.6 kJ/mol, of values near zero", "signs": "differ"}, "of_which_zero_point_kJ_mol": -6.0, "reaction_entropy_at_298_K_J_mol_K": 0.2, "ωB97M-V_reaction_free_energy_at_1_bar_kJ_mol": {"100 °C": 5.0, "200 °C": 5.7, "300 °C": 6.3, "400 °C": 7.0}, "paths": [{"whole_spin": "singlet", "tries": 192, "path": "The lowest found. A lower one may exist.", "stages": [{"saddle_between": "the reactants' complex and the products' complex, by descents in DFT", "imaginary_mode_cm-1": "705i", "enthalpy_over_the_free_reactants_at_298_K_kJ_mol": {"ωB97M-V": -4.4, "PW6B95-D3(BJ)": 0.0, "PBE0-D3(BJ)": -3.9, "r²SCAN-D4": -11.0, "CCSD(T)": -8.4, "range": "11.0 kJ/mol, of values near zero", "signs": "too near zero to tell"}, "of_which_zero_point_kJ_mol": -3.6, "entropy_at_298_K_J_mol_K": -160.2, "parting": ["W–F 2.21 Å, order 0.39", "H–O 1.21 Å, order 0.47"], "forming": ["W–O 2.02 Å, order 0.73", "H–F 1.17 Å, order 0.47"], "charge_on_the_first_reactants_atoms_e": -0.15, "structure_Å": "W 0.00 0.00 0.00; F 0.34 -1.63 -0.80; F -1.22 0.25 -1.82; F -0.70 1.69 0.35; F -1.37 -0.74 0.99; O 1.31 0.08 1.04; C 1.64 2.10 -1.58; H 2.50 1.98 -0.92; H 1.00 2.93 -1.21; H 1.97 2.31 -2.60; O 0.89 0.88 -1.58; H -0.20 0.74 -2.08"}], "lowest_complexes_found": [{"what": "the reactants' complex", "enthalpy_over_the_free_reactants_at_298_K_kJ_mol": {"ωB97M-V": -88.5, "PW6B95-D3(BJ)": -82.8, "PBE0-D3(BJ)": -79.9, "r²SCAN-D4": -85.2, "range": "8.6 kJ/mol, 10% of their mean size", "signs": "agree"}, "entropy_at_298_K_J_mol_K": -145.3, "parting": ["W–F 1.87 Å, order 0.96", "H–O 0.97 Å, order 0.94"], "forming": ["W–O 2.35 Å, order 0.26", "H–F 2.43 Å, order 0.00"], "charge_on_the_first_reactants_atoms_e": -0.22}]}], "rates": {"°C": [100, 200, 300, 400], "log10_rate_constant_cm3_per_molecule_and_s": {"ωB97M-V": [-14.2, -14.2, -14.1, -14.0], "PW6B95-D3(BJ)": [-14.7, -14.5, -14.4, -14.3], "PBE0-D3(BJ)": [-14.3, -14.2, -14.1, -14.1], "r²SCAN-D4": [-13.3, -13.4, -13.5, -13.5], "CCSD(T)": [-13.6, -13.7, -13.7, -13.7], "range": [1.4, 1.1, 0.9, 0.8]}, "ωB97M-V_log10_chance_per_collision": [-4.8, -4.8, -4.8, -4.8], "ωB97M-V_limited_at_300_°C_by": "a saddle", "ωB97M-V_tunnelling_factor_at_the_highest_saddle": [1.0, 1.0, 1.0, 1.0]}, "run_times": ["search over shapes, conformers and spins, with the learned potential OrbMol-v2, 4 runs (2 to 10 atoms): 12 to 60 s each on 4 vCPUs (AMD EPYC).", "ωB97X-D3(BJ) relaxations and vibrations, and single points in four functionals, in PySCF, 2 runs (6 to 10 atoms): 185 to 612 s each on 8 vCPUs (AMD EPYC).", "ωB97X-D3(BJ) relaxations and vibrations, and single points in four functionals, in PySCF, 2 runs (2 to 6 atoms): 10 to 31 s each on 4 vCPUs (AMD EPYC).", "search for a reaction's path, with the learned potential OrbMol-v2, 2 runs (12 atoms): 238 to 435 s each on 16 vCPUs (AMD EPYC).", "ωB97X-D3(BJ) saddle search and vibrations, and single points in four functionals, in PySCF (12 atoms): 2,137 s on 8 vCPUs (Intel Xeon).", "ωB97X-D3(BJ) relaxation of a complex, its vibrations, and single points in four functionals, in PySCF (12 atoms): 647 s on 8 vCPUs (AMD EPYC).", "CCSD(T) in a triple-zeta basis, and MP2 in that and a quadruple-zeta one, in PySCF, 2 runs (10 to 12 atoms): 1,562 to 2,056 s each on 16 vCPUs (AMD EPYC).", "CCSD(T) in a triple-zeta basis, and MP2 in that and a quadruple-zeta one, in PySCF (6 atoms): 486 s on 8 vCPUs (AMD EPYC).", "CCSD(T) in a triple-zeta basis, and MP2 in that and a quadruple-zeta one, in PySCF, 2 runs (2 to 6 atoms): 4 to 21 s each on 4 vCPUs (AMD EPYC)."]}